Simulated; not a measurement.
{"property": "migration barrier, by several methods", "host": "InGaAs2", "host_structure": "ordered zinc-blende", "defect": "interstitial Ca", "charge": 2, "unpaired_electrons": 0, "definition": "The highest point of the lowest path that was found on which the guest can travel without end in at least one direction, counted from the defect's lowest form (a form is a relaxed local minimum), at a fixed charge and spin. As for diffusion in equilibrium, the path needn't pass through that form, though a guest that starts there has to get out of it first. The guest may take a host atom's site while that atom stays beside it (within 3.3 Å for the lowest form, unless the path has a lower one, and about 4.7 Å on the way, or 0.3 Å more in the larger cell). It leaves out the energy to form the defect, and any trapping at others. That path is r²SCAN's, for travel within the (0 0 1) plane. Only this charge was tried. It needn't be the stable one at a given Fermi level.", "in_every_method": "The structures are r²SCAN's, in fixed supercells on the host's r²SCAN lattice, and the other methods' values are at those. A method shares the doubts of those that it builds on. There is no zero-point, thermal or spin–orbit term, and the two functionals have no added dispersion term. The values are for supercells with no spin polarisation, and a state with opposite moments on two parts of the defect can be lower. A charged cell has a uniform background, and no correction, which would nearly cancel in a barrier.", "check_against_measurements": "The measured barriers were of guests and vacancies, mostly in silicon, all under 2.1 eV, and none of a halogen. RPA+ and CCSD(T) came no nearer than r²SCAN. The search can miss a lower form or path, which no later method would mend, and a measured barrier can include trapping or be along a harder direction.", "methods": [{"method": "r²SCAN", "program": "dft", "how": "Plane-wave PAW DFT, on the host's r²SCAN lattice, with the supercell fixed and all atoms free. Forms were relaxed from many starts and joined by climbing-image elastic bands, in r²SCAN at 420 eV, in 64 sites with 2×2×2 k-points. The search then went on from its low forms and hops in 144 sites with one mean-value k-point. In all it took 81 relaxations and 30 bands in r²SCAN. r²SCAN's barrier is from single points on the deciding structures, at 520 eV with 2×2×2 k-points. Those runs were made earlier, and aren't among the times below.", "known_error": "It missed 20 measured barriers in covalent semiconductors by 0.11 eV on average (at worst 0.75 too low).", "barrier_eV": 1.24}, {"method": "HSE06", "program": "dft", "how": "r²SCAN's value, plus the change from r²SCAN to HSE06 in self-consistent single points, in 64 sites at 520 eV with 2×2×2 k-points.", "known_error": "It missed 20 measured barriers in covalent semiconductors by 0.14 eV on average (at worst 0.76 too low).", "barrier_eV": 1.27}, {"method": "RPA+ on r²SCAN's orbitals", "program": "dft", "how": "r²SCAN's value, plus the change from r²SCAN to exact exchange with random-phase correlation and a local short-range correction, evaluated once on r²SCAN's orbitals. That is for the whole cell of 64 sites at 500 eV, without the cores' correlation, at the one k-point (½, ½, 0).", "known_error": "It missed 19 measured barriers in covalent semiconductors by 0.11 eV on average (at worst 0.78 too low). Another k-point moved its change by up to 0.24 eV in a test with a small gap, and by 0.03 or less in four others.", "barrier_eV": 1.26, "each_run_with_its_scf": ["35.5 minutes on 32 vCPUs, with 27 GiB", "35.8 minutes on 32 vCPUs, with 27 GiB"]}, {"method": "RPA+ on HSE06's orbitals", "program": "dft", "how": "HSE06's value, plus the change from HSE06 to exact exchange with random-phase correlation and a local short-range correction, evaluated once on HSE06's orbitals. That is for the whole cell of 64 sites at 500 eV, without the cores' correlation, at the one k-point (½, ½, 0).", "known_error": "It missed 20 measured barriers in covalent semiconductors by 0.11 eV on average (at worst 0.77 too low). Other k-points moved its change by up to 0.05 eV in five hops in Si and Ge.", "doubts": ["Some of these results are doubtful; see the notes after them."], "barrier_eV": 1.26, "each_run_with_its_scf": ["29.0 minutes on 60 vCPUs, with 48 GiB", "51.0 minutes on 60 vCPUs, with 49 GiB"], "notes_on_the_results": {"doubts": ["The program warned of gap_may_close, as given below."]}}, {"method": "CCSD(T) embedded in RPA+", "program": "dft", "how": "The value in RPA+ on HSE06's orbitals, plus the change when coupled cluster with singles, doubles and perturbative triples replaces it for a region around the defect, in the same cell and at the same k-point. It keeps about 8 to 11 virtual natural orbitals for each occupied one, with an MP2 correction for more. The rest of the crystal stays in RPA+.", "known_error": "It missed 20 measured barriers in covalent semiconductors by 0.11 eV on average (at worst 0.73 too low). A larger region or more virtual orbitals moved it by up to 0.03 eV in five simple closed-shell hops.", "why_null": "It wasn't run, since a region of whole shells, with all the nearest neighbours of the atoms that change, would have over about 48 occupied orbitals, the limit that was set for these machines' memory.", "barrier_eV": null}], "warnings_in_those_runs": {"gap_may_close": "In an SCF for embedding: The band gap may be spurious or overestimated because this calculation uses exact exchange with too few k-points."}, "structures": {"about": "r²SCAN's places in the smaller cell, in Å, of the atoms near the change, at the minimum and then at the saddle, where like atoms are paired by nearness. The saddle needn't lie beside the minimum, so the arrows needn't show a single hop, and an atom's periodic image may be nearer to the guest than the place that is shown.", "unit_cell_ang": [[4.153, 0.0, 0.0], [0.0, 4.153, 0.0], [0.0, 0.0, 5.924]], "supercell_ang": [[0.0, 0.0, 11.847], [8.305, 8.305, 5.924], [-8.305, 8.305, -5.924]], "atoms": ["Ca 0.00 0.00 0.00 → 1.09 0.00 0.74", "As 2.07 2.09 -0.11 → 2.10 2.27 -0.19", "As 2.07 -2.10 -0.11 → 2.10 -2.27 -0.19", "As 0.00 0.00 3.02 → -0.13 0.00 3.15", "Ga 2.29 0.00 -1.65 → 2.26 0.00 -1.81", "Ga -2.29 0.00 -1.64 → -2.02 0.00 -1.46", "In 0.00 2.38 1.68 → -0.15 2.45 1.62", "In 0.00 -2.38 1.67 → -0.15 -2.45 1.63", "As 0.00 0.00 -2.91 → 0.04 0.00 -2.88", "As -2.08 2.10 -0.11 → -2.06 2.09 -0.12", "As -2.08 -2.10 -0.11 → -2.06 -2.09 -0.12"]}, "run_times": ["r²SCAN single point, in the DFT code, 2 runs (65 atoms): 38 to 41 s each on 16 vCPUs (AMD EPYC).", "HSE06 single point, in the DFT code, 2 runs (65 atoms): 233 to 234 s each on 16 vCPUs (AMD EPYC).", "RPA+ single point on r²SCAN's orbitals, in the DFT code, 2 runs (65 atoms): 2,135 to 2,150 s each on 32 vCPUs (AMD EPYC).", "RPA+ single point on HSE06's orbitals, in the DFT code, with no result, 2 runs (65 atoms): 1,099 to 1,205 s each on 32 vCPUs (AMD EPYC).", "RPA+ single point on HSE06's orbitals, in the DFT code, 2 runs (65 atoms): 1,743 to 3,060 s each on 60 vCPUs (AMD EPYC, Intel Xeon)."]}